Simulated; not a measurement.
{"material": "P6₃/mmc K₃As(0001) on Immm Li₂PdO₂(011)", "family": "junctions of semiconductors and insulators", "design": {"substrate": "Li2PdO2", "film": "K3As", "fit": 1}, "method": "One abrupt interface between two stoichiometric slabs in vacuum, at 0 K, with the film strained to the substrate. Indices are on the axes of each space group's standard setting. Each crystal was relaxed beforehand in r²SCAN+rVV10 in VASP. The learned potential PET-MAD ranked its faces and endings, and with D3 chose the arrangement, and but for magnetic metals and some other magnets set the film's thinning and inner displacements and each slab's far face, which DFT holds as they are. r²SCAN+rVV10 in our DFT code (PAW, 480 eV, dipole correction) relaxed up to 6 Å on each side of the interface, and the same atoms of each slab alone, for up to three pairs of endings. The values are those of the pair with the highest work of separation less the cost of its two cuts, which is the potential's less what the bare slabs gain in DFT. Band edges are those of the unstrained bulk crystals in HSE06, plus any spin–orbit shift from r²SCAN in VASP, lined up by the atoms' potentials in each slab's middle, and followed to the interface along any field there.", "check_against_measurements": {"summary": "The valence offsets were compared with published measurements on 103 pairs, whatever face was measured, and the conduction offsets on 40, many of them derived from measured gaps. They were 0.91 and 0.93 eV off (root mean square). Half of the valence offsets were within 0.38 eV, but 19 missed by over 1 eV, and the worst by 3.9 eV. Sorted afterwards, those with a face that is said to be made neutral by a partly filled plane, or with a warning of a field, did no better than predicting no change, and those with a gap of over 6 eV were about 1.2 eV off. The work and the dipole are unchecked. About a fifth of the library was added after this comparison: most of its magnets, ordered alloys and semimetals, every crystal of over 24 atoms, and those with Pr, Nd or a noble gas.", "properties": {"valence offset": {"bar": "missed, with a mean error in a change of 0.92 eV, against a bar of 0.35 and 1.76 for predicting no change", "least_change_taken_as_resolved": "0.95 eV"}, "conduction offset": {"bar": "missed, with a mean error in a change of 0.70 eV, against a bar of 0.35 and 1.42 for predicting no change", "least_change_taken_as_resolved": "0.95 eV"}}}, "known_limit": "Our DFT code often warns that a k-mesh, which is shifted off Γ, lacks the crystal's symmetry. For 107 bulk crystals with that warning, the HSE06 gaps were within 0.1 eV of VASP's. Its effect on the slabs is untested.", "warnings": ["Nothing tests how far the two crystals would react in time, or whether this interface could be grown. Other faces, endings or oxygen contents can give very different values."], "substrate": {"formula": "Li2PdO2", "space_group": "Immm", "lattice_lengths_A": [2.988, 3.732, 9.159], "face": "(011)", "cells_in_the_ending": 1, "outer_planes_before_relaxing": "Li, O at 0.5 Å, Pd at 1.0 Å, O at 1.6 Å", "on_the_relaxed_bare_face": "each element's outermost atom lies at a depth of 0.0 Å for Li, 0.4 Å for O and 0.9 Å for Pd", "hse06_gap_eV": 3.25, "r2scan_rvv10_gap_without_spin_orbit_coupling_eV": 1.61, "spin_orbit_coupling_included": true, "bare_ionisation_energy_eV": 4.94, "bare_electron_affinity_eV": 1.69}, "film": {"formula": "K3As", "space_group": "P6_3/mmc", "lattice_lengths_A": [5.755, 5.755, 10.17], "face": "(0001)", "cells_in_the_ending": 1, "outer_planes_before_relaxing": "K, KAs at 1.7 Å", "on_the_relaxed_bare_face": "each element's outermost atom lies at a depth of 0.0 Å for K and 1.8 Å for As", "note": "The lattice lengths are the unstrained crystal's, and the bare levels the strained film's.", "hse06_gap_eV": 0.73, "r2scan_rvv10_gap_without_spin_orbit_coupling_eV": 0.5, "spin_orbit_coupling_included": true, "bare_ionisation_energy_eV": 2.52, "bare_electron_affinity_eV": 1.79}, "fit": "2 cells of K₃As(0001) on 4 of Li₂PdO₂(011), with [11-20] along [100], in 59.1 Å² and 180 atoms; the film is strained by +3.9% and −0.8% in the plane and −0.6% along its normal", "values": {"valence_offset_eV": 1.96, "conduction_offset_eV": -0.56, "work_of_separation_J_per_m2": 0.62, "shortest_distance_across_A": 2.69, "interface_dipole_eV": -0.46, "alignment": "straddling (type I), with the lower conduction edge in K₃As and the higher valence edge in K₃As"}, "standard_errors": {}, "definitions": {"valence_offset_eV": "The film's valence edge less the substrate's.", "conduction_offset_eV": "The film's conduction edge less the substrate's.", "work_of_separation_J_per_m2": "The energy to part the interface into two relaxed slabs, with the film still strained.", "shortest_distance_across_A": "The shortest distance between an atom of the substrate and one of the film.", "interface_dipole_eV": "How far joining raises the film's levels against the substrate's, from where a common vacuum level puts them."}, "search": ["the learned potential PET-MAD, with D3's dispersion, relaxed 32 placings, and has a work of separation of 0.77 J/m² for this one", "Li₂PdO₂ ends, before relaxing and in one cell of its face, in Li, O at 0.5 Å, Pd at 1.0 Å, O at 1.6 Å", "K₃As ends, before relaxing and in one cell of its face, in K, KAs at 1.7 Å"], "other_endings": [], "bonding": "shortest distance across 2.69 Å (K–O, the film's atom first); contacts within 1.17 times their covalent radii and 0.7 Å of both atoms' shortest: K–O 6.8 per nm² at 2.69–2.98 Å, K–Pd 6.8 per nm² at 2.99–3.31 Å, K–Li 13.5 per nm² at 3.06–3.47 Å", "structure": {"cell_A": [[-5.977, 0.0, 0.0], [0.0, -9.89, 0.0], [0.0, 0.0, 61.44]], "symbols": "Li O Pd O Li Li O Pd O Li Li O Pd O Li Li O Pd O Li Li O Pd O Li Li O Pd O Li Li O Pd O Li Li O Pd O Li Li O Pd O Li Li O Pd O Li Li O Pd O Li Li O Pd O Li Li O Pd O Li Li O Pd O Li Li O Pd O Li Li O Pd O Li Li O Pd O Li Li O Pd O Li Li O Pd O Li Li O Pd O Li Li O Pd O Li Li O Pd O Li Li O Pd O Li Li O Pd O Li Li O Pd O Li Li O Pd O Li Li O Pd O Li Li O Pd O Li K K As K K K As K K K As K K K As K K K As K K K As K K K As K K K As K K K As K K K As K", "substrate_atoms": 140, "positions_from_the_learned_potential_A": [[-2.98, -3.78, 6.89], [-1.49, -2.69, 7.32], [-2.98, -1.39, 7.81], [-1.49, -0.09, 8.31], [-1.49, -3.81, 8.88], [-1.49, -0.44, 10.21], [-1.49, -4.13, 10.74], [-2.99, -2.85, 11.25], [-1.49, -1.56, 11.76], [-2.99, -0.31, 12.27], [-1.49, -1.86, 13.65], [-2.99, -0.6, 14.17], [-2.99, -4.26, 14.69], [-1.49, -2.97, 15.21], [-2.99, -1.71, 15.73], [-1.49, -3.26, 17.11], [-2.99, -2.0, 17.62], [-1.49, -0.72, 18.15], [-1.49, -4.38, 18.67], [-2.99, -3.12, 19.18], [-1.49, -4.67, 20.57], [-2.99, -3.41, 21.08], [-1.49, -2.13, 21.6], [-2.99, -0.84, 22.13], [-2.99, -4.53, 22.64], [-2.99, -1.14, 24.02], [-2.99, -4.82, 24.54], [-1.49, -3.54, 25.05], [-2.98, -2.25, 25.58], [-1.5, -1.01, 26.07], [-2.95, -2.54, 27.47], [-1.48, -1.29, 28.0], [-4.5, -4.95, 28.49], [-3.02, -3.64, 29.09], [-1.39, -2.41, 29.6], [-1.49, -8.73, 6.89], [-5.97, -7.64, 7.32], [-1.49, -6.33, 7.81], [-5.97, -5.04, 8.31], [-5.97, -8.75, 8.88], [-5.97, -5.39, 10.21], [-5.98, -9.08, 10.74], [-1.49, -7.79, 11.25], [-5.98, -6.51, 11.76], [-1.49, -5.25, 12.27], [-5.98, -6.8, 13.65], [-1.49, -5.54, 14.17], [-1.49, -9.2, 14.69], [-5.98, -7.92, 15.21], [-1.49, -6.66, 15.73], [-5.98, -8.21, 17.11], [-1.49, -6.95, 17.62], [-5.98, -5.67, 18.15], [-5.98, -9.33, 18.67], [-1.49, -8.07, 19.18], [-5.98, -9.62, 20.57], [-1.49, -8.36, 21.08], [-5.98, -7.07, 21.6], [-1.49, -5.79, 22.13], [-1.49, -9.48, 22.64], [-1.49, -6.08, 24.02], [-1.49, -9.77, 24.54], [-0.0, -8.48, 25.05], [-1.5, -7.2, 25.58], [-0.01, -5.97, 26.05], [-1.54, -7.49, 27.46], [-0.03, -6.22, 27.95], [-2.95, -9.86, 28.44], [-1.47, -8.58, 29.09], [-5.9, -7.5, 29.29], [-5.97, -3.78, 6.89], [-4.48, -2.69, 7.32], [-5.97, -1.39, 7.81], [-4.48, -0.09, 8.31], [-4.48, -3.81, 8.88], [-4.48, -0.44, 10.21], [-4.48, -4.13, 10.74], [-5.98, -2.85, 11.25], [-4.48, -1.56, 11.76], [-0.0, -0.31, 12.27], [-4.48, -1.86, 13.65], [-0.0, -0.6, 14.17], [-5.98, -4.26, 14.69], [-4.48, -2.97, 15.21], [-0.0, -1.71, 15.73], [-4.48, -3.26, 17.11], [-0.0, -2.0, 17.62], [-4.48, -0.72, 18.15], [-4.48, -4.38, 18.67], [-0.0, -3.12, 19.18], [-4.48, -4.67, 20.57], [-0.0, -3.41, 21.08], [-4.48, -2.13, 21.6], [-5.98, -0.84, 22.13], [-0.0, -4.53, 22.64], [-5.98, -1.14, 24.02], [-0.0, -4.82, 24.54], [-4.48, -3.54, 25.05], [-0.0, -2.25, 25.56], [-4.47, -1.02, 26.06], [-0.05, -2.54, 27.4], [-4.46, -1.27, 27.96], [-1.54, -4.92, 28.44], [-0.03, -3.66, 28.95], [-4.57, -2.55, 29.32], [-4.47, -8.73, 6.89], [-2.98, -7.64, 7.32], [-4.48, -6.33, 7.81], [-2.99, -5.04, 8.31], [-2.98, -8.75, 8.88], [-2.98, -5.39, 10.21], [-2.99, -9.08, 10.74], [-4.48, -7.79, 11.25], [-2.99, -6.51, 11.76], [-4.48, -5.25, 12.27], [-2.99, -6.8, 13.65], [-4.48, -5.54, 14.17], [-4.48, -9.2, 14.69], [-2.99, -7.92, 15.21], [-4.48, -6.66, 15.73], [-2.99, -8.21, 17.11], [-4.48, -6.95, 17.62], [-2.99, -5.67, 18.15], [-2.99, -9.33, 18.67], [-4.48, -8.07, 19.18], [-2.99, -9.62, 20.57], [-4.48, -8.36, 21.08], [-2.99, -7.07, 21.6], [-4.48, -5.79, 22.13], [-4.48, -9.48, 22.64], [-4.48, -6.08, 24.02], [-4.48, -9.77, 24.54], [-2.99, -8.48, 25.05], [-4.48, -7.19, 25.56], [-2.99, -5.95, 26.07], [-4.42, -7.49, 27.4], [-3.01, -6.24, 28.0], [-5.96, -0.01, 28.5], [-4.46, -8.6, 28.96], [-3.08, -7.35, 29.61], [-0.67, -5.46, 54.55], [-0.67, -8.87, 52.78], [-3.67, -7.27, 52.79], [-0.68, -5.53, 51.03], [-3.67, -7.15, 49.38], [-0.68, -8.78, 47.68], [-0.68, -5.46, 47.68], [-3.67, -7.15, 45.98], [-0.68, -5.51, 44.33], [-0.68, -8.82, 42.62], [-3.67, -7.2, 42.62], [-0.68, -5.51, 40.92], [-3.67, -7.15, 39.27], [-0.68, -8.78, 37.57], [-0.68, -5.46, 37.57], [-3.67, -7.15, 35.87], [-0.66, -5.59, 34.28], [-1.01, -8.8, 31.98], [-3.81, -7.06, 32.57], [-0.33, -5.09, 31.19], [-3.66, -0.51, 54.55], [-3.66, -3.93, 52.78], [-0.69, -2.32, 52.79], [-3.67, -0.59, 51.03], [-0.68, -2.21, 49.38], [-3.67, -3.84, 47.68], [-3.67, -0.51, 47.68], [-0.68, -2.21, 45.98], [-3.67, -0.57, 44.33], [-3.67, -3.88, 42.62], [-0.68, -2.26, 42.62], [-3.67, -0.57, 40.92], [-0.68, -2.21, 39.27], [-3.67, -3.84, 37.57], [-3.67, -0.51, 37.57], [-0.68, -2.21, 35.87], [-3.69, -0.63, 34.27], [-3.41, -3.85, 32.01], [-0.6, -2.12, 32.56], [-4.1, -0.14, 31.2]], "relaxed_positions_A": [[-2.98, -3.78, 6.89], [-1.49, -2.69, 7.32], [-2.98, -1.39, 7.81], [-1.49, -0.09, 8.31], [-1.49, -3.81, 8.88], [-1.49, -0.44, 10.21], [-1.49, -4.13, 10.74], [-2.99, -2.85, 11.25], [-1.49, -1.56, 11.76], [-2.99, -0.31, 12.27], [-1.49, -1.86, 13.65], [-2.99, -0.6, 14.17], [-2.99, -4.26, 14.69], [-1.49, -2.97, 15.21], [-2.99, -1.71, 15.73], [-1.49, -3.26, 17.11], [-2.99, -2.0, 17.62], [-1.49, -0.72, 18.15], [-1.49, -4.38, 18.67], [-2.99, -3.12, 19.18], [-1.49, -4.67, 20.57], [-2.99, -3.41, 21.08], [-1.49, -2.13, 21.6], [-2.99, -0.84, 22.13], [-2.99, -4.53, 22.64], [-2.99, -1.14, 24.02], [-2.99, -4.82, 24.54], [-1.49, -3.54, 25.05], [-2.98, -2.26, 25.59], [-1.49, -0.99, 26.09], [-2.95, -2.54, 27.5], [-1.47, -1.3, 28.01], [-4.5, -4.94, 28.49], [-3.02, -3.65, 29.09], [-1.37, -2.39, 29.68], [-1.49, -8.73, 6.89], [-5.97, -7.64, 7.32], [-1.49, -6.33, 7.81], [-5.97, -5.04, 8.31], [-5.97, -8.75, 8.88], [-5.97, -5.39, 10.21], [-5.98, -9.08, 10.74], [-1.49, -7.79, 11.25], [-5.98, -6.51, 11.76], [-1.49, -5.25, 12.27], [-5.98, -6.8, 13.65], [-1.49, -5.54, 14.17], [-1.49, -9.2, 14.69], [-5.98, -7.92, 15.21], [-1.49, -6.66, 15.73], [-5.98, -8.21, 17.11], [-1.49, -6.95, 17.62], [-5.98, -5.67, 18.15], [-5.98, -9.33, 18.67], [-1.49, -8.07, 19.18], [-5.98, -9.62, 20.57], [-1.49, -8.36, 21.08], [-5.98, -7.07, 21.6], [-1.49, -5.79, 22.13], [-1.49, -9.48, 22.64], [-1.49, -6.08, 24.02], [-1.49, -9.77, 24.54], [-0.0, -8.48, 25.06], [-1.5, -7.2, 25.59], [-0.01, -5.95, 26.08], [-1.54, -7.48, 27.5], [-0.03, -6.22, 27.97], [-2.95, -9.86, 28.45], [-1.47, -8.59, 29.09], [-5.89, -7.49, 29.35], [-5.97, -3.78, 6.89], [-4.48, -2.69, 7.32], [-5.97, -1.39, 7.81], [-4.48, -0.09, 8.31], [-4.48, -3.81, 8.88], [-4.48, -0.44, 10.21], [-4.48, -4.13, 10.74], [-5.98, -2.85, 11.25], [-4.48, -1.56, 11.76], [0.0, -0.31, 12.27], [-4.48, -1.86, 13.65], [0.0, -0.6, 14.17], [-5.98, -4.26, 14.69], [-4.48, -2.97, 15.21], [0.0, -1.71, 15.73], [-4.48, -3.26, 17.11], [0.0, -2.0, 17.62], [-4.48, -0.72, 18.15], [-4.48, -4.38, 18.67], [0.0, -3.12, 19.18], [-4.48, -4.67, 20.57], [0.0, -3.41, 21.08], [-4.48, -2.13, 21.6], [-5.98, -0.84, 22.13], [0.0, -4.53, 22.64], [-5.98, -1.14, 24.02], [0.0, -4.82, 24.54], [-4.48, -3.54, 25.06], [-0.0, -2.25, 25.56], [-4.47, -1.01, 26.08], [-0.04, -2.53, 27.43], [-4.46, -1.28, 27.97], [-1.54, -4.92, 28.45], [-0.03, -3.66, 28.96], [-4.57, -2.54, 29.37], [-4.47, -8.73, 6.89], [-2.98, -7.64, 7.32], [-4.48, -6.33, 7.81], [-2.99, -5.04, 8.31], [-2.98, -8.75, 8.88], [-2.98, -5.39, 10.21], [-2.99, -9.08, 10.74], [-4.48, -7.79, 11.25], [-2.99, -6.51, 11.76], [-4.48, -5.25, 12.27], [-2.99, -6.8, 13.65], [-4.48, -5.54, 14.17], [-4.48, -9.2, 14.69], [-2.99, -7.92, 15.21], [-4.48, -6.66, 15.73], [-2.99, -8.21, 17.11], [-4.48, -6.95, 17.62], [-2.99, -5.67, 18.15], [-2.99, -9.33, 18.67], [-4.48, -8.07, 19.18], [-2.99, -9.62, 20.57], [-4.48, -8.36, 21.08], [-2.99, -7.07, 21.6], [-4.48, -5.79, 22.13], [-4.48, -9.48, 22.64], [-4.48, -6.08, 24.02], [-4.48, -9.77, 24.54], [-2.99, -8.48, 25.05], [-4.48, -7.2, 25.56], [-2.99, -5.93, 26.1], [-4.44, -7.48, 27.43], [-3.01, -6.24, 28.02], [-5.96, 0.0, 28.5], [-4.45, -8.6, 28.96], [-3.11, -7.33, 29.69], [-0.68, -5.49, 54.53], [-0.69, -8.9, 52.76], [-3.69, -7.3, 52.77], [-0.69, -5.56, 51.01], [-3.69, -7.18, 49.36], [-0.7, -8.81, 47.66], [-0.7, -5.49, 47.66], [-3.69, -7.18, 45.96], [-0.7, -5.54, 44.31], [-0.7, -8.85, 42.61], [-3.69, -7.23, 42.61], [-0.7, -5.54, 40.9], [-3.69, -7.18, 39.26], [-0.7, -8.81, 37.55], [-0.7, -5.49, 37.55], [-3.69, -7.18, 35.85], [-0.68, -5.61, 34.3], [-0.98, -8.78, 32.02], [-3.81, -7.06, 32.49], [-0.36, -5.1, 31.21], [-3.67, -0.54, 54.53], [-3.68, -3.96, 52.76], [-0.7, -2.35, 52.77], [-3.68, -0.62, 51.01], [-0.7, -2.24, 49.36], [-3.69, -3.87, 47.66], [-3.68, -0.54, 47.66], [-0.7, -2.24, 45.96], [-3.69, -0.59, 44.31], [-3.69, -3.91, 42.61], [-0.7, -2.29, 42.61], [-3.69, -0.59, 40.9], [-0.7, -2.24, 39.26], [-3.69, -3.87, 37.55], [-3.68, -0.54, 37.55], [-0.7, -2.24, 35.85], [-3.7, -0.66, 34.3], [-3.44, -3.84, 32.03], [-0.61, -2.11, 32.48], [-4.08, -0.14, 31.21]], "largest_force_eV_per_A": 0.018}, "run_times": ["structure search with the learned potential PET-MAD and D3 (180 atoms): 299 s on 16 vCPUs (Intel Xeon).", "r²SCAN+rVV10 potentials and edges of a bulk crystal in our DFT code, 2 runs (5 to 8 atoms): 5 to 11 s each on 16 vCPUs (AMD EPYC, Intel Xeon).", "HSE06 band edges of a bulk crystal in our DFT code, 2 runs (5 to 8 atoms): 6 to 9 s each on 16 vCPUs (AMD EPYC).", "r²SCAN+rVV10 relaxation of a slab in our DFT code, 3 runs (40 to 180 atoms): 52 to 977 s each on 16 vCPUs (Intel Xeon).", "r²SCAN+rVV10 single point of a slab in our DFT code, 3 runs (40 to 180 atoms): 57 to 264 s each on 16 vCPUs (Intel Xeon)."]}